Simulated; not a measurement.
{"material": "Pmn2₁ AgCd₂GaS₄(010) on I4/mcm AgAuF₄(112)", "family": "junctions of semiconductors and insulators", "design": {"substrate": "AgAuF4", "film": "AgCd2GaS4", "fit": 1}, "method": "One abrupt interface between two stoichiometric slabs in vacuum, at 0 K, with the film strained to the substrate. Indices are on the axes of each space group's standard setting. Each crystal was relaxed beforehand in r²SCAN+rVV10 in VASP. The learned potential PET-MAD ranked its faces and endings, and with D3 chose the arrangement, and but for magnetic metals and some other magnets set the film's thinning and inner displacements and each slab's far face, which DFT holds as they are. r²SCAN+rVV10 in our DFT code (PAW, 480 eV, dipole correction) relaxed up to 6 Å on each side of the interface, and the same atoms of each slab alone, for up to three pairs of endings. The values are those of the pair with the highest work of separation less the cost of its two cuts, which is the potential's less what the bare slabs gain in DFT. Band edges are those of the unstrained bulk crystals in HSE06, plus any spin–orbit shift from r²SCAN in VASP, lined up by the atoms' potentials in each slab's middle, and followed to the interface along any field there.", "check_against_measurements": {"summary": "The valence offsets were compared with published measurements on 103 pairs, whatever face was measured, and the conduction offsets on 40, many of them derived from measured gaps. They were 0.91 and 0.93 eV off (root mean square). Half of the valence offsets were within 0.38 eV, but 19 missed by over 1 eV, and the worst by 3.9 eV. Sorted afterwards, those with a face that is said to be made neutral by a partly filled plane, or with a warning of a field, did no better than predicting no change, and those with a gap of over 6 eV were about 1.2 eV off. The work and the dipole are unchecked. About a fifth of the library was added after this comparison: most of its magnets, ordered alloys and semimetals, every crystal of over 24 atoms, and those with Pr, Nd or a noble gas.", "properties": {"valence offset": {"bar": "missed, with a mean error in a change of 0.92 eV, against a bar of 0.35 and 1.76 for predicting no change", "least_change_taken_as_resolved": "0.95 eV"}, "conduction offset": {"bar": "missed, with a mean error in a change of 0.70 eV, against a bar of 0.35 and 1.42 for predicting no change", "least_change_taken_as_resolved": "0.95 eV"}}}, "known_limit": "Our DFT code often warns that a k-mesh, which is shifted off Γ, lacks the crystal's symmetry. For 107 bulk crystals with that warning, the HSE06 gaps were within 0.1 eV of VASP's. Its effect on the slabs is untested.", "warnings": ["Nothing tests how far the two crystals would react in time, or whether this interface could be grown. Other faces, endings or oxygen contents can give very different values."], "substrate": {"formula": "AgAuF4", "space_group": "I4/mcm", "lattice_lengths_A": [5.623, 5.623, 10.803], "face": "(112)", "cells_in_the_ending": 1, "outer_planes_before_relaxing": "F, F₂ at 1.1 Å, Ag₂Au₂F at 1.9 Å, F at 2.2 Å", "on_the_relaxed_bare_face": "each element's outermost atom lies at a depth of 0.0 Å for F, 1.9 Å for Au and 2.0 Å for Ag", "hse06_gap_eV": 2.3, "r2scan_rvv10_gap_without_spin_orbit_coupling_eV": 1.03, "spin_orbit_coupling_included": true, "bare_ionisation_energy_eV": 8.18, "bare_electron_affinity_eV": 5.88}, "film": {"formula": "AgCd2GaS4", "space_group": "Pmn2_1", "lattice_lengths_A": [8.135, 6.902, 6.609], "face": "(010)", "cells_in_the_ending": 1, "outer_planes_before_relaxing": "Cd₂S₂, AgGaS₂ at 1.1 Å", "on_the_relaxed_bare_face": "each element's outermost atom lies at a depth of 0.0 Å for S, 0.8 Å for Cd, 1.1 Å for Ga and 1.3 Å for Ag", "note": "The lattice lengths are the unstrained crystal's, and the bare levels the strained film's.", "hse06_gap_eV": 2.23, "r2scan_rvv10_gap_without_spin_orbit_coupling_eV": 1.56, "spin_orbit_coupling_included": true, "bare_ionisation_energy_eV": 6.64, "bare_electron_affinity_eV": 4.41}, "fit": "1 cell of AgCd₂GaS₄(010) on 1 of AgAuF₄(112), with [001] along [11-1], in 53.3 Å² and 148 atoms; the film is strained by +1.5% and −2.2% in the plane and +0.6% along its normal", "values": {"valence_offset_eV": 1.15, "conduction_offset_eV": 1.07, "work_of_separation_J_per_m2": 0.91, "shortest_distance_across_A": 2.4, "interface_dipole_eV": -0.4, "alignment": "staggered (type II), with the lower conduction edge in AgAuF₄ and the higher valence edge in AgCd₂GaS₄"}, "standard_errors": {}, "definitions": {"valence_offset_eV": "The film's valence edge less the substrate's.", "conduction_offset_eV": "The film's conduction edge less the substrate's.", "work_of_separation_J_per_m2": "The energy to part the interface into two relaxed slabs, with the film still strained.", "shortest_distance_across_A": "The shortest distance between an atom of the substrate and one of the film.", "interface_dipole_eV": "How far joining raises the film's levels against the substrate's, from where a common vacuum level puts them."}, "search": ["the learned potential PET-MAD, with D3's dispersion, relaxed 32 placings, and has a work of separation of 0.94 J/m² for this one", "AgAuF₄ ends, before relaxing and in one cell of its face, in F, F₂ at 1.1 Å, Ag₂Au₂F at 1.9 Å, F at 2.2 Å", "AgCd₂GaS₄ ends, before relaxing and in one cell of its face, in Cd₂S₂, AgGaS₂ at 1.1 Å"], "other_endings": [], "bonding": "shortest distance across 2.40 Å (Cd–F, the film's atom first); contacts within 1.17 times their covalent radii and 0.7 Å of both atoms' shortest: S–Ag 3.7 per nm² at 2.50 Å", "structure": {"cell_A": [[6.707, 0.0, 0.0], [0.0, 7.952, 0.0], [0.0, 0.0, 64.0]], "symbols": "F F F F Ag Ag Au Au F F F F F F F F Ag Ag Au Au F F F F F F F F Ag Ag Au Au F F F F F F F F Ag Ag Au Au F F F F F F F F Ag Ag Au Au F F F F F F F F Ag Ag Au Au F F F F F F F F Ag Ag Au Au F F F F Cd Cd S S S Ga Ag S S Ag Ga S S S Cd Cd Cd Cd S S S Ga Ag S S Ag Ga S S S Cd Cd Cd Cd S S S Ga Ag S S Ag Ga S S S Cd Cd Cd Cd S S S Ga Ag S S Ag Ga S S S Cd Cd", "substrate_atoms": 84, "positions_from_the_learned_potential_A": [[4.98, 5.96, 7.21], [5.98, 0.62, 8.43], [5.98, 3.35, 8.43], [2.75, 5.97, 8.77], [1.36, 4.03, 9.21], [1.36, 7.9, 9.21], [4.68, 5.96, 9.08], [4.8, 1.99, 9.12], [6.6, 5.96, 9.44], [3.58, 3.35, 9.8], [3.57, 0.63, 9.8], [0.77, 1.99, 10.49], [4.39, 5.97, 11.04], [1.54, 4.58, 11.61], [1.54, 7.34, 11.6], [5.23, 1.99, 12.07], [3.81, 7.95, 12.34], [3.8, 3.98, 12.34], [0.45, 1.99, 12.41], [0.43, 5.96, 12.41], [2.38, 1.98, 12.71], [6.04, 7.35, 13.23], [6.04, 4.57, 13.23], [3.1, 5.96, 13.67], [0.16, 1.99, 14.35], [3.92, 0.6, 14.79], [3.92, 3.38, 14.79], [0.87, 5.96, 15.31], [6.16, 3.98, 15.61], [6.16, 0.0, 15.61], [2.81, 5.96, 15.61], [2.81, 1.99, 15.61], [4.75, 5.96, 15.91], [1.69, 3.38, 16.43], [1.69, 0.6, 16.43], [5.45, 1.99, 16.87], [2.52, 5.96, 17.55], [6.28, 4.57, 17.99], [6.28, 7.35, 17.99], [3.23, 1.99, 18.51], [1.81, 0.0, 18.81], [1.81, 3.98, 18.81], [5.16, 1.99, 18.81], [5.16, 5.96, 18.81], [0.4, 1.99, 19.11], [4.05, 7.35, 19.63], [4.05, 4.57, 19.63], [1.1, 5.96, 20.08], [4.87, 1.99, 20.75], [1.93, 0.6, 21.2], [1.93, 3.38, 21.2], [5.58, 5.96, 21.72], [4.17, 3.98, 22.02], [4.17, 0.0, 22.02], [0.81, 5.96, 22.02], [0.81, 1.99, 22.02], [2.75, 5.96, 22.32], [6.41, 3.38, 22.84], [6.41, 0.6, 22.84], [3.46, 1.99, 23.28], [0.52, 5.96, 23.96], [4.22, 4.58, 24.43], [4.22, 7.34, 24.43], [1.3, 1.99, 24.96], [6.59, 0.02, 25.17], [6.59, 3.95, 25.17], [3.23, 1.98, 25.23], [3.16, 5.96, 25.31], [5.17, 1.98, 25.5], [2.13, 7.37, 26.2], [2.12, 4.56, 26.2], [5.84, 5.97, 26.32], [3.01, 1.98, 27.2], [6.7, 0.62, 27.54], [6.71, 3.34, 27.54], [3.78, 5.96, 28.17], [2.27, 3.89, 28.63], [2.27, 0.08, 28.62], [5.72, 5.96, 28.25], [5.72, 1.98, 28.49], [0.95, 5.96, 28.4], [4.77, 3.39, 29.45], [4.76, 0.58, 29.46], [5.64, 5.96, 30.19], [2.74, 7.92, 55.99], [2.74, 3.97, 55.99], [5.01, 7.81, 56.78], [5.01, 4.09, 56.79], [1.25, 5.94, 55.71], [5.64, 5.95, 55.7], [5.57, 1.98, 55.51], [1.46, 1.97, 55.22], [4.88, 5.94, 53.48], [2.32, 5.94, 53.37], [2.26, 1.97, 53.09], [4.54, 1.97, 53.13], [1.49, 0.1, 52.09], [1.49, 3.83, 52.09], [5.65, 7.91, 52.09], [5.66, 3.98, 52.1], [2.3, 7.95, 49.68], [2.3, 3.94, 49.68], [4.84, 7.81, 49.69], [4.84, 4.08, 49.69], [1.19, 5.94, 48.64], [5.62, 5.94, 48.64], [5.64, 1.97, 48.51], [1.47, 1.97, 48.33], [4.82, 5.94, 46.51], [2.29, 5.94, 46.33], [2.26, 1.97, 46.19], [4.55, 1.97, 46.2], [1.49, 0.1, 45.15], [1.49, 3.83, 45.15], [5.65, 7.91, 45.15], [5.66, 3.98, 45.16], [2.3, 7.95, 42.74], [2.3, 3.94, 42.74], [4.84, 7.81, 42.74], [4.84, 4.08, 42.75], [1.19, 5.94, 41.69], [5.62, 5.94, 41.7], [5.64, 1.97, 41.56], [1.47, 1.97, 41.38], [4.82, 5.94, 39.56], [2.29, 5.94, 39.38], [2.26, 1.97, 39.25], [4.55, 1.97, 39.26], [1.49, 0.1, 38.2], [1.49, 3.83, 38.2], [5.65, 7.91, 38.21], [5.66, 3.98, 38.21], [2.22, 0.03, 35.73], [2.23, 3.92, 35.73], [4.78, 7.84, 35.87], [4.78, 4.06, 35.87], [1.11, 5.95, 34.73], [5.53, 5.95, 34.85], [5.62, 1.97, 34.68], [1.43, 1.97, 34.33], [4.64, 5.95, 32.79], [2.07, 5.96, 32.28], [2.23, 1.98, 32.13], [4.51, 1.98, 32.39], [1.5, 0.13, 31.03], [1.5, 3.82, 31.03], [5.75, 7.91, 31.56], [5.75, 4.0, 31.55]], "relaxed_positions_A": [[4.98, 5.96, 7.21], [5.98, 0.62, 8.43], [5.98, 3.35, 8.43], [2.75, 5.97, 8.77], [1.36, 4.03, 9.21], [1.36, 7.9, 9.21], [4.68, 5.96, 9.08], [4.8, 1.99, 9.12], [6.6, 5.96, 9.44], [3.58, 3.35, 9.8], [3.57, 0.63, 9.8], [0.77, 1.99, 10.49], [4.39, 5.97, 11.04], [1.54, 4.58, 11.61], [1.54, 7.34, 11.6], [5.23, 1.99, 12.07], [3.81, 7.95, 12.34], [3.8, 3.98, 12.34], [0.45, 1.99, 12.41], [0.43, 5.96, 12.41], [2.38, 1.98, 12.71], [6.04, 7.35, 13.23], [6.04, 4.57, 13.23], [3.1, 5.96, 13.67], [0.16, 1.99, 14.35], [3.92, 0.6, 14.79], [3.92, 3.38, 14.79], [0.87, 5.96, 15.31], [6.16, 3.98, 15.61], [6.16, 0.0, 15.61], [2.81, 5.96, 15.61], [2.81, 1.99, 15.61], [4.75, 5.96, 15.91], [1.69, 3.38, 16.43], [1.69, 0.6, 16.43], [5.45, 1.99, 16.87], [2.52, 5.96, 17.55], [6.28, 4.57, 17.99], [6.28, 7.35, 17.99], [3.23, 1.99, 18.51], [1.81, 0.0, 18.81], [1.81, 3.98, 18.81], [5.16, 1.99, 18.81], [5.16, 5.96, 18.81], [0.4, 1.99, 19.11], [4.05, 7.35, 19.63], [4.05, 4.57, 19.63], [1.1, 5.96, 20.08], [4.87, 1.99, 20.75], [1.93, 0.6, 21.2], [1.93, 3.38, 21.2], [5.58, 5.96, 21.72], [4.17, 3.98, 22.02], [4.17, 0.0, 22.02], [0.81, 5.96, 22.02], [0.81, 1.99, 22.02], [2.75, 5.96, 22.32], [6.41, 3.38, 22.84], [6.41, 0.6, 22.84], [3.46, 1.99, 23.28], [0.52, 5.96, 23.96], [4.23, 4.58, 24.4], [4.23, 7.35, 24.4], [1.3, 1.99, 24.95], [6.59, 0.02, 25.17], [6.6, 3.95, 25.17], [3.23, 1.99, 25.23], [3.18, 5.96, 25.29], [5.16, 1.99, 25.51], [2.15, 7.36, 26.16], [2.15, 4.56, 26.16], [5.84, 5.96, 26.27], [3.0, 1.98, 27.19], [6.73, 0.62, 27.51], [6.73, 3.35, 27.51], [3.76, 5.96, 28.12], [2.27, 3.9, 28.65], [2.27, 0.07, 28.65], [5.71, 5.96, 28.2], [5.73, 1.98, 28.45], [0.94, 5.96, 28.35], [4.72, 3.39, 29.37], [4.72, 0.57, 29.37], [5.61, 5.96, 30.13], [2.7, 7.93, 55.98], [2.71, 3.98, 55.98], [4.98, 7.82, 56.77], [4.98, 4.1, 56.78], [1.22, 5.95, 55.7], [5.61, 5.96, 55.69], [5.53, 1.99, 55.5], [1.42, 1.98, 55.21], [4.84, 5.95, 53.47], [2.29, 5.95, 53.36], [2.23, 1.98, 53.08], [4.51, 1.98, 53.12], [1.45, 0.11, 52.08], [1.46, 3.84, 52.08], [5.62, 7.92, 52.08], [5.62, 3.99, 52.09], [2.27, 7.96, 49.67], [2.27, 3.95, 49.67], [4.81, 7.82, 49.68], [4.81, 4.09, 49.68], [1.16, 5.95, 48.62], [5.58, 5.95, 48.63], [5.61, 1.98, 48.5], [1.43, 1.98, 48.32], [4.79, 5.95, 46.5], [2.26, 5.96, 46.32], [2.23, 1.98, 46.18], [4.51, 1.98, 46.19], [1.45, 0.11, 45.14], [1.46, 3.84, 45.14], [5.62, 7.92, 45.14], [5.62, 3.99, 45.15], [2.27, 7.96, 42.73], [2.27, 3.95, 42.73], [4.81, 7.82, 42.73], [4.81, 4.09, 42.74], [1.16, 5.95, 41.68], [5.58, 5.95, 41.69], [5.61, 1.98, 41.55], [1.43, 1.98, 41.37], [4.79, 5.95, 39.55], [2.26, 5.96, 39.37], [2.23, 1.98, 39.24], [4.51, 1.98, 39.25], [1.45, 0.11, 38.19], [1.46, 3.84, 38.19], [5.62, 7.92, 38.2], [5.62, 3.99, 38.2], [2.21, 0.02, 35.75], [2.21, 3.93, 35.75], [4.76, 7.85, 35.83], [4.76, 4.06, 35.84], [1.1, 5.95, 34.7], [5.52, 5.95, 34.84], [5.62, 1.98, 34.64], [1.43, 1.98, 34.32], [4.64, 5.95, 32.77], [2.09, 5.96, 32.29], [2.21, 1.98, 32.14], [4.5, 1.98, 32.34], [1.48, 0.13, 31.02], [1.49, 3.83, 31.02], [5.73, 7.9, 31.55], [5.73, 4.01, 31.55]], "largest_force_eV_per_A": 0.01}, "run_times": ["structure search with the learned potential PET-MAD and D3 (148 atoms): 538 s on 16 vCPUs (AMD EPYC).", "r²SCAN+rVV10 potentials and edges of a bulk crystal in our DFT code, 2 runs (12 to 16 atoms): 5 to 10 s each on 16 vCPUs (AMD EPYC).", "HSE06 band edges of a bulk crystal in our DFT code, 2 runs (12 to 16 atoms): 8 to 14 s each on 16 vCPUs (AMD EPYC).", "r²SCAN+rVV10 relaxation of a slab in our DFT code, 3 runs (64 to 148 atoms): 126 to 608 s each on 16 vCPUs (AMD EPYC).", "r²SCAN+rVV10 single point of a slab in our DFT code, 3 runs (64 to 148 atoms): 77 to 842 s each on 16 vCPUs (AMD EPYC)."]}